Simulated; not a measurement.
{"series": "Cu clusters on bare monoclinic ZrO₂(-111)", "what_changes": "the number of atoms", "about": "These values are gathered from the members' own records, and the series may have further members that aren't given here. A pair of members is compared in the methods that have both. The methods disagree on it if two put it in opposite orders, each by more than any stated margin, and it's otherwise too close to tell if one is within that margin. Signs are counted likewise. A percentage is null where the mean size is within the margin. Agreement between methods doesn't show that they're right.", "quantities": [{"quantity": "binding of the last atom, against a lone adatom, in eV", "methods_and_checks": ["Slab DFT in our DFT code, on the lowest flat and heaped clusters that a search with learned potentials and DFT found. Each semilocal method relaxed those, and any hybrid's or VASP's values are single points. A positive binding is a gain. One that breaks or much stretches a bond of the slab counts as reacted, and is used only where no other was found, or where most clusters react. A cluster is heaped if an atom sits on top of others, or stands over 1.2 Å above one and clearly further from the slab, so an upright one counts. Any other is called flat, and can be tilted, puckered or even three-dimensional. Either may be a saddle. This method missed our own marks against measurements. In r²SCAN+rVV10, dimers' binding on metals had a median error of 47% (0.09 eV; always guessing the measured median gives 34%), too strong in 6 of 14, with the right sign in 10 of 11 changes over 0.1 eV. Lone atoms' binding, nearly all on metals, had a median error of 26% (0.53 eV; always guessing the measured median gives 15%), too strong in 21 of 26, with the right sign in 48 of 62 changes over 0.1 eV. Whether the flat cluster of six is the lower gave the observed wetting in 50 of 59 pairs, and wrongly said 'wets' in 9 and 'does not wet' in 0, while guessing that metals alone are wetted gets 50. No nitride, silica or passivated face was among these. The search can miss a form's lowest cluster, and the slab, its mesh or a sheet's cell can be too small. A search of twice the effort from another seed, on 25 random pairs whose surface mostly stays intact, ended over 0.1 eV lower for 8 of 129 structures and as much higher for 1 (by at most 1.2 eV, or 11% of that one's binding against free atoms). It found 6 forms that the first hadn't, and missed 3. With a denser mesh (and a metal one layer thicker) or a wider sheet, the binding per atom of 12 clusters of four against free atoms moved by at most 0.09 eV (2%). Heaped less flat moved by at most 0.11 eV (10% of its mean size), but for one case whose new search missed the lowest heap, by 2.0 eV."], "members": [{"member": "2 atoms", "r²SCAN+rVV10": 1.68, "PBEsol": 1.94, "rev-vdW-DF2": 1.82, "HSE06+D3(BJ)": 1.61}, {"member": "3 atoms", "r²SCAN+rVV10": 0.89, "PBEsol": 1.02, "rev-vdW-DF2": 0.84}, {"member": "4 atoms", "r²SCAN+rVV10": 1.88, "PBEsol": 2.0, "rev-vdW-DF2": 1.8}, {"member": "5 atoms", "r²SCAN+rVV10": 1.4, "PBEsol": 1.54, "rev-vdW-DF2": 1.27}, {"member": "6 atoms", "r²SCAN+rVV10": 1.84, "PBEsol": 2.02, "rev-vdW-DF2": 1.87}], "agreement": {"margin": 0.05, "all methods": {"on_each_member's_sign": {"agree": 5, "disagree": 0}, "on_each_pair's_order": {"agree": 7, "disagree": 0, "too_close_to_tell": 3}}, "PBEsol against r²SCAN+rVV10": {"on_each_member's_sign": {"agree": 5, "disagree": 0}, "on_each_pair's_order": {"agree": 9, "disagree": 0, "too_close_to_tell": 1}, "mean_difference": 0.166, "mean_absolute_difference_as_percent_of_the_mean_size": 10.8, "mean_absolute_difference_in_changes_between_members_as_percent_of_their_mean_size": 13.6}, "rev-vdW-DF2 against r²SCAN+rVV10": {"on_each_member's_sign": {"agree": 5, "disagree": 0}, "on_each_pair's_order": {"agree": 7, "disagree": 0, "too_close_to_tell": 3}, "mean_difference": -0.018, "mean_absolute_difference_as_percent_of_the_mean_size": 5.6, "mean_absolute_difference_in_changes_between_members_as_percent_of_their_mean_size": 26.9}}}, {"quantity": "energy per atom over the bulk metal, in eV", "methods_and_checks": ["Slab DFT in our DFT code, on the lowest flat and heaped clusters that a search with learned potentials and DFT found. Each semilocal method relaxed those, and any hybrid's or VASP's values are single points. A positive binding is a gain. One that breaks or much stretches a bond of the slab counts as reacted, and is used only where no other was found, or where most clusters react. A cluster is heaped if an atom sits on top of others, or stands over 1.2 Å above one and clearly further from the slab, so an upright one counts. Any other is called flat, and can be tilted, puckered or even three-dimensional. Either may be a saddle. This method missed our own marks against measurements. In r²SCAN+rVV10, dimers' binding on metals had a median error of 47% (0.09 eV; always guessing the measured median gives 34%), too strong in 6 of 14, with the right sign in 10 of 11 changes over 0.1 eV. Lone atoms' binding, nearly all on metals, had a median error of 26% (0.53 eV; always guessing the measured median gives 15%), too strong in 21 of 26, with the right sign in 48 of 62 changes over 0.1 eV. Whether the flat cluster of six is the lower gave the observed wetting in 50 of 59 pairs, and wrongly said 'wets' in 9 and 'does not wet' in 0, while guessing that metals alone are wetted gets 50. No nitride, silica or passivated face was among these. The search can miss a form's lowest cluster, and the slab, its mesh or a sheet's cell can be too small. A search of twice the effort from another seed, on 25 random pairs whose surface mostly stays intact, ended over 0.1 eV lower for 8 of 129 structures and as much higher for 1 (by at most 1.2 eV, or 11% of that one's binding against free atoms). It found 6 forms that the first hadn't, and missed 3. With a denser mesh (and a metal one layer thicker) or a wider sheet, the binding per atom of 12 clusters of four against free atoms moved by at most 0.09 eV (2%). Heaped less flat moved by at most 0.11 eV (10% of its mean size), but for one case whose new search missed the lowest heap, by 2.0 eV."], "members": [{"member": "2 atoms", "r²SCAN+rVV10": 1.67, "PBEsol": 1.66, "rev-vdW-DF2": 1.45}, {"member": "3 atoms", "r²SCAN+rVV10": 1.65, "PBEsol": 1.65, "rev-vdW-DF2": 1.47}, {"member": "4 atoms", "r²SCAN+rVV10": 1.39, "PBEsol": 1.39, "rev-vdW-DF2": 1.24}, {"member": "5 atoms", "r²SCAN+rVV10": 1.33, "PBEsol": 1.33, "rev-vdW-DF2": 1.21}, {"member": "6 atoms", "r²SCAN+rVV10": 1.22, "PBEsol": 1.21, "rev-vdW-DF2": 1.09}], "agreement": {"margin": 0.04, "all methods": {"on_each_member's_sign": {"agree": 5, "disagree": 0}, "on_each_pair's_order": {"agree": 8, "disagree": 0, "too_close_to_tell": 2}}, "PBEsol against r²SCAN+rVV10": {"on_each_member's_sign": {"agree": 5, "disagree": 0}, "on_each_pair's_order": {"agree": 9, "disagree": 0, "too_close_to_tell": 1}, "mean_difference": -0.004, "mean_absolute_difference_as_percent_of_the_mean_size": 0.3, "mean_absolute_difference_in_changes_between_members_as_percent_of_their_mean_size": 2.5}, "rev-vdW-DF2 against r²SCAN+rVV10": {"on_each_member's_sign": {"agree": 5, "disagree": 0}, "on_each_pair's_order": {"agree": 8, "disagree": 0, "too_close_to_tell": 2}, "mean_difference": -0.16, "mean_absolute_difference_as_percent_of_the_mean_size": 11.0, "mean_absolute_difference_in_changes_between_members_as_percent_of_their_mean_size": 20.5}}}, {"quantity": "heaped less flat, for the whole cluster (positive if flat is lower), in eV", "methods_and_checks": ["Slab DFT in our DFT code, on the lowest flat and heaped clusters that a search with learned potentials and DFT found. Each semilocal method relaxed those, and any hybrid's or VASP's values are single points. A positive binding is a gain. One that breaks or much stretches a bond of the slab counts as reacted, and is used only where no other was found, or where most clusters react. A cluster is heaped if an atom sits on top of others, or stands over 1.2 Å above one and clearly further from the slab, so an upright one counts. Any other is called flat, and can be tilted, puckered or even three-dimensional. Either may be a saddle. This method missed our own marks against measurements. In r²SCAN+rVV10, dimers' binding on metals had a median error of 47% (0.09 eV; always guessing the measured median gives 34%), too strong in 6 of 14, with the right sign in 10 of 11 changes over 0.1 eV. Lone atoms' binding, nearly all on metals, had a median error of 26% (0.53 eV; always guessing the measured median gives 15%), too strong in 21 of 26, with the right sign in 48 of 62 changes over 0.1 eV. Whether the flat cluster of six is the lower gave the observed wetting in 50 of 59 pairs, and wrongly said 'wets' in 9 and 'does not wet' in 0, while guessing that metals alone are wetted gets 50. No nitride, silica or passivated face was among these. The search can miss a form's lowest cluster, and the slab, its mesh or a sheet's cell can be too small. A search of twice the effort from another seed, on 25 random pairs whose surface mostly stays intact, ended over 0.1 eV lower for 8 of 129 structures and as much higher for 1 (by at most 1.2 eV, or 11% of that one's binding against free atoms). It found 6 forms that the first hadn't, and missed 3. With a denser mesh (and a metal one layer thicker) or a wider sheet, the binding per atom of 12 clusters of four against free atoms moved by at most 0.09 eV (2%). Heaped less flat moved by at most 0.11 eV (10% of its mean size), but for one case whose new search missed the lowest heap, by 2.0 eV."], "members": [{"member": "3 atoms", "r²SCAN+rVV10": 0.34, "PBEsol": 0.33, "rev-vdW-DF2": 0.28}, {"member": "4 atoms", "r²SCAN+rVV10": 0.59, "PBEsol": 0.56, "rev-vdW-DF2": 0.3, "HSE06+D3(BJ)": 0.34}, {"member": "5 atoms", "r²SCAN+rVV10": 0.58, "PBEsol": 0.56, "rev-vdW-DF2": 0.42}, {"member": "6 atoms", "r²SCAN+rVV10": 0.52, "PBEsol": 0.48, "rev-vdW-DF2": 0.39, "HSE06+D3(BJ)": 0.39}], "agreement": {"margin": 0.05, "all methods": {"on_each_member's_sign": {"agree": 4, "disagree": 0}, "on_each_pair's_order": {"agree": 2, "disagree": 1, "too_close_to_tell": 3}}, "PBEsol against r²SCAN+rVV10": {"on_each_member's_sign": {"agree": 4, "disagree": 0}, "on_each_pair's_order": {"agree": 5, "disagree": 0, "too_close_to_tell": 1}, "mean_difference": -0.025, "mean_absolute_difference_as_percent_of_the_mean_size": 4.9, "mean_absolute_difference_in_changes_between_members_as_percent_of_their_mean_size": 12.3}, "rev-vdW-DF2 against r²SCAN+rVV10": {"on_each_member's_sign": {"agree": 4, "disagree": 0}, "on_each_pair's_order": {"agree": 2, "disagree": 1, "too_close_to_tell": 3}, "mean_difference": -0.16, "mean_absolute_difference_as_percent_of_the_mean_size": 31.5, "mean_absolute_difference_in_changes_between_members_as_percent_of_their_mean_size": 88.9}, "HSE06+D3(BJ) against r²SCAN+rVV10": {"on_each_member's_sign": {"agree": 2, "disagree": 0}, "on_each_pair's_order": {"agree": 0, "disagree": 0, "too_close_to_tell": 1}, "mean_difference": -0.19, "mean_absolute_difference_as_percent_of_the_mean_size": 34.2, "mean_absolute_difference_in_changes_between_members_as_percent_of_their_mean_size": 171.4}}}]}